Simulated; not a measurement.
{"series": "The slip by 1/6[1 1 -2] on (1 1 1), in the glide set in zinc-blende GaAs, by free carriers", "what_changes": "the free carriers", "about": "These values are gathered from the members' own records, and the series may have further members that aren't given here. A pair of members is compared in the methods that have both. The methods disagree on it if two put it in opposite orders, each by more than any stated margin, and it's otherwise too close to tell if one is within that margin. Signs are counted likewise. A percentage is null where the mean size is within the margin. Agreement between methods doesn't show that they're right.", "quantities": [{"quantity": "the highest energy on the straight path, in mJ/m²", "methods_and_checks": [{"for": ["10×10²⁰ free electrons per cm³", "2×10²⁰ free electrons per cm³", "2×10²⁰ free holes per cm³", "10×10²⁰ free holes per cm³"], "about": "r²SCAN relaxed a member in the DFT code, with plane waves and PAW, and any other functional is a single point on that structure, scaled to its own volume but for HSE06 and TASK. The carriers have a uniform background of opposite charge in place of dopants, in the neutral crystal's lattice. The smearing weakens their binding, and a deep level can draw only on the carriers of this short cell. The energy of slip hasn't been checked against measurements. The effect of strain or of carriers hasn't been checked against measurements."}, {"for": ["none"], "about": "r²SCAN relaxed a member in the DFT code, with plane waves and PAW, and any other functional is a single point on that structure, scaled to its own volume but for HSE06 and TASK. The energy of slip hasn't been checked against measurements."}], "members": [{"member": "10×10²⁰ free electrons per cm³", "r2SCAN": 1300.0, "HSE06": 1312.0, "PBEsol": 1279.0, "LDA": 1342.0}, {"member": "2×10²⁰ free electrons per cm³", "r2SCAN": 1329.0, "HSE06": 1341.0, "PBEsol": 1300.0, "LDA": 1364.0}, {"member": "none", "r2SCAN": 1332.0, "HSE06": 1341.0, "PBEsol": 1292.0, "LDA": 1358.0}, {"member": "2×10²⁰ free holes per cm³", "r2SCAN": 1253.0, "HSE06": 1259.0, "PBEsol": 1226.0, "LDA": 1290.0}, {"member": "10×10²⁰ free holes per cm³", "r2SCAN": 1062.0, "HSE06": 1035.0, "PBEsol": 1041.0, "LDA": 1104.0}], "agreement": {"margin": 5.0, "all methods": {"on_each_member's_sign": {"agree": 5, "disagree": 0}, "on_each_pair's_order": {"agree": 9, "disagree": 0, "too_close_to_tell": 1}}, "HSE06 against r2SCAN": {"on_each_member's_sign": {"agree": 5, "disagree": 0}, "on_each_pair's_order": {"agree": 9, "disagree": 0, "too_close_to_tell": 1}, "mean_difference": 2.4, "mean_absolute_difference_as_percent_of_the_mean_size": 1.1, "mean_absolute_difference_in_changes_between_members_as_percent_of_their_mean_size": 13.6}, "PBEsol against r2SCAN": {"on_each_member's_sign": {"agree": 5, "disagree": 0}, "on_each_pair's_order": {"agree": 9, "disagree": 0, "too_close_to_tell": 1}, "mean_difference": -27.6, "mean_absolute_difference_as_percent_of_the_mean_size": 2.2, "mean_absolute_difference_in_changes_between_members_as_percent_of_their_mean_size": 7.5}, "LDA against r2SCAN": {"on_each_member's_sign": {"agree": 5, "disagree": 0}, "on_each_pair's_order": {"agree": 9, "disagree": 0, "too_close_to_tell": 1}, "mean_difference": 36.4, "mean_absolute_difference_as_percent_of_the_mean_size": 2.9, "mean_absolute_difference_in_changes_between_members_as_percent_of_their_mean_size": 6.3}}}]}